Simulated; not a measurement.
{"material": "amorphous Ge₃₂Sb₂₀S₄₈", "family": "chalcogenide glasses", "design": {"Ge": 32, "As": 0, "Sb": 20, "Si": 0, "Ga": 0, "chalcogens": {"S": 100}}, "nominal_atomic_percent": {"Ge": 32, "Sb": 20, "S": 48.0}, "method": "One small cell of this glass, which a learned potential quenched from the melt. r²SCAN-D3 in the DFT code relaxed the atoms without spin, in a cell whose volume the potential had set, and HSE06 was run on the result. A gap lies between a cell's highest filled and lowest empty levels at Γ. The gap without tail states leaves about four orbitals per hundred atoms out of each band. The formation energy is from the elements' crystals, with no correction. The quench is many orders of magnitude faster than any real melt's, and the glass has no hydrogen or pores, so a deposited film may be denser or lighter. This composition may crystallise or unmix when it is really melted. In tests r²SCAN-D3 lowered the potential's resting cells by 20 to 75 meV/atom, so the potential's structures are approximate.", "check_against_measurements": "None of these values has been checked against measurements.", "atoms_in_the_cell": {"Ge": 25, "S": 38, "Sb": 16}, "shows_crystalline_order": false, "formation_energy_ev_per_atom": -0.142, "r2scan_gap_ev": 0.342, "r2scan_gap_without_tail_states_ev": 1.412, "hse06_gap_ev": 0.481, "hse06_gap_without_tail_states_ev": 1.781, "relaxation": {"converged": true, "steps": 11, "energy_change_ev": -1.862, "largest_force_left_ev_per_angstrom": 0.031}, "structure_from_the_learned_potential": {"cubic_cell_side_angstrom": 12.84, "positions_angstrom": {"Ge": [[2.571, 0.004, 8.699], [6.404, 9.321, 4.996], [3.952, 9.502, 12.166], [4.053, 5.892, 12.261], [4.631, 6.42, 8.621], [3.752, 8.05, 6.934], [4.063, 10.859, 9.039], [10.631, 7.973, 5.051], [3.718, 2.405, 2.87], [0.469, 7.864, 12.789], [1.504, 1.907, 5.438], [1.316, 4.514, 1.199], [12.82, 1.876, 3.429], [6.608, 7.469, 9.772], [1.134, 8.947, 5.025], [9.826, 6.013, 1.087], [7.246, 6.139, 3.304], [12.365, 0.685, 8.366], [2.323, 11.232, 4.264], [11.063, 10.926, 12.673], [10.838, 3.701, 1.218], [10.694, 7.885, 2.545], [8.938, 8.751, 6.617], [6.025, 12.481, 11.446], [5.167, 5.582, 4.595]], "S": [[7.59, 5.639, 1.128], [0.078, 9.918, 11.877], [12.45, 4.273, 2.942], [7.032, 7.576, 6.514], [7.348, 1.314, 10.816], [11.872, 9.865, 5.608], [3.646, 4.61, 3.17], [3.976, 1.777, 8.701], [5.591, 7.722, 11.869], [3.598, 1.312, 4.814], [8.138, 10.708, 5.938], [3.695, 11.062, 2.353], [4.345, 10.24, 6.893], [0.86, 0.297, 10.142], [3.089, 5.66, 10.113], [6.827, 11.62, 0.601], [5.482, 1.65, 1.789], [2.928, 9.258, 10.047], [10.665, 12.047, 8.357], [10.162, 6.986, 11.894], [9.827, 8.554, 8.652], [3.869, 0.095, 11.787], [11.557, 6.207, 6.05], [0.071, 7.888, 2.162], [1.148, 12.805, 6.778], [3.977, 7.515, 4.715], [7.59, 8.332, 3.156], [10.119, 10.048, 1.727], [8.925, 5.063, 4.363], [6.885, 1.959, 5.153], [2.701, 7.727, 0.374], [1.536, 8.073, 7.172], [12.473, 3.95, 12.334], [6.213, 11.016, 9.771], [9.356, 10.785, 11.274], [11.676, 0.172, 0.235], [0.357, 11.882, 3.166], [1.847, 2.069, 1.583]], "Sb": [[1.115, 12.27, 0.849], [6.228, 3.302, 11.727], [7.942, 5.141, 10.254], [8.017, 4.542, 7.483], [3.51, 2.452, 11.012], [12.284, 6.099, 10.991], [5.743, 12.293, 2.926], [8.102, 9.456, 0.08], [1.527, 3.984, 7.091], [11.852, 9.91, 8.337], [0.896, 5.939, 5.012], [8.168, 1.639, 7.225], [10.582, 1.599, 5.489], [8.662, 2.724, 3.589], [5.183, 4.348, 7.005], [11.626, 3.195, 7.654]]}}, "structure_relaxed_by_dft": {"cubic_cell_side_angstrom": 12.84, "positions_angstrom": {"Ge": [[2.696, 0.051, 8.761], [6.497, 9.593, 4.95], [4.004, 9.518, 12.027], [3.843, 5.932, 12.136], [4.771, 6.393, 8.595], [3.837, 8.012, 6.913], [4.028, 10.816, 8.996], [10.682, 8.052, 5.02], [3.756, 2.523, 2.806], [0.448, 7.846, 12.733], [1.383, 2.01, 5.472], [1.431, 4.567, 1.197], [12.53, 1.638, 3.635], [6.703, 7.421, 9.849], [1.131, 9.013, 4.763], [9.895, 5.879, 1.138], [7.278, 6.223, 3.266], [12.459, 0.684, 8.411], [2.438, 11.328, 4.497], [11.042, 10.814, 12.529], [11.086, 3.632, 1.388], [10.618, 7.846, 2.523], [8.924, 8.809, 6.513], [5.946, 12.556, 11.493], [5.202, 5.696, 4.546]], "S": [[7.651, 5.564, 1.131], [12.651, 9.654, 11.493], [12.724, 4.31, 2.998], [7.015, 7.724, 6.398], [7.223, 1.437, 11.062], [11.887, 9.976, 5.515], [3.892, 4.758, 2.881], [4.018, 1.821, 8.707], [5.533, 7.616, 11.901], [3.53, 1.546, 4.792], [8.347, 10.811, 5.835], [3.634, 10.903, 2.456], [4.377, 10.24, 6.879], [0.974, 0.214, 10.173], [3.045, 5.723, 9.948], [6.858, 11.637, 0.712], [5.576, 1.579, 1.936], [2.89, 9.225, 9.964], [10.774, 12.057, 8.365], [10.128, 6.904, 11.955], [9.957, 8.589, 8.491], [3.809, 0.099, 11.848], [11.618, 6.306, 6.054], [0.015, 7.945, 2.083], [1.256, 12.822, 6.857], [4.065, 7.652, 4.65], [7.641, 8.428, 3.073], [10.084, 9.986, 1.649], [8.876, 5.19, 4.492], [6.876, 1.902, 5.057], [2.677, 7.857, 0.335], [1.567, 7.984, 6.953], [12.509, 3.946, 12.273], [6.122, 10.964, 9.912], [9.206, 10.736, 11.29], [11.798, 12.777, 0.221], [0.481, 12.077, 3.271], [2.106, 2.268, 1.324]], "Sb": [[1.206, 11.857, 0.952], [5.923, 3.348, 12.047], [7.684, 4.892, 10.406], [7.795, 4.314, 7.626], [3.372, 2.485, 11.032], [12.25, 6.06, 11.023], [5.675, 12.107, 2.928], [8.057, 9.407, 0.216], [1.294, 3.919, 7.25], [11.967, 9.928, 8.112], [1.031, 6.158, 5.138], [7.84, 1.47, 7.295], [10.446, 1.492, 5.641], [8.757, 2.829, 3.728], [5.068, 4.345, 6.864], [11.502, 3.114, 7.798]]}}, "run_times": ["a learned potential's quench at 0.5 K/ps in LAMMPS, 4 melts to a run, 4 runs (400 atoms): 4,886 to 8,945 s each on 4 vCPUs (AMD EPYC, Intel Xeon).", "a learned potential's quench of 6 small cells in LAMMPS (81 atoms): 319 s on 4 vCPUs (AMD EPYC).", "r²SCAN-D3 relaxation, 6 runs (79 to 81 atoms): 89 to 298 s each on 16 vCPUs (AMD EPYC, Intel Xeon).", "r²SCAN-D3 single point, 6 runs (79 to 81 atoms): 9 to 14 s each on 16 vCPUs (AMD EPYC).", "HSE06 single point, 6 runs (79 to 81 atoms): 21 to 55 s each on 16 vCPUs (AMD EPYC, Intel Xeon)."]}